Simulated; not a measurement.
{"formula": "Zr8NiCu3", "space_group": "P4/mmm", "property": "orbital make-up of the electronic states", "method": {"name": "r²SCAN, with Löwdin's projections of the states", "program": "our DFT code", "known_error": "In our tests on 61 crystals, our DFT code and VASP agreed within 0.05 eV on a centre and 1 point on a share nine times in ten, but another choice of orbitals often changes a share by 10 to 60% of itself, and typically moves a centre by 0.1 eV, or by 0.3 for an early metal's d and 0.7 for a metal's p."}, "notes": ["Our DFT code projects the states on free atoms' orbitals, made orthogonal by Löwdin's method, and our own script averages over energy, so counts and shares are approximate.", "A shell's centre is the mean energy of the middle 80% of its filled states, over all its element's atoms, and its marks are the means around their 10% and 90% points. Its count includes its share of the bonds, so a formally empty shell has one too.", "Energies are from the Fermi level, and states are counted down to −12 eV, or −17 for Zr 4d. A shell may have gaps between its marks, so its centre is a mean and needn't be a level. Weight in a distant band can pull a mark far out, and the centre too.", "Densities of states are of both spins, and are converged to about 5%, except beside narrow peaks and in dips. Those at the Fermi level are averaged over about 0.1 eV, so beside a steep edge they take in its tail.", "The rest of the states lies in shells that aren't named, such as most elements' outer s, or in no orbital, as between the atoms. Most metals' empty p shells aren't projected on, so their neighbours' counts and shares take in part of that weight."], "values": {"filled_shells": {"Zr 4d": {"electrons_per_atom": 3.2, "centre_eV": -1.7, "lower_mark_eV": -3.8, "upper_mark_eV": -0.5}, "Ni 3d": {"electrons_per_atom": 8.8, "centre_eV": -2.14, "lower_mark_eV": -3.0, "upper_mark_eV": -0.9}, "Cu 3d": {"electrons_per_atom": 9.7, "centre_eV": -3.44, "lower_mark_eV": -3.9, "upper_mark_eV": -2.5}}, "states_at_the_fermi_level_per_eV_per_atom": 0.52, "mean_states_per_eV_per_atom_in_ranges_from_the_fermi_level": {"−1.5 to 0 eV": 1.04, "−0.3 to 0 eV": 0.56, "0 to 0.3 eV": 0.64, "0 to 1.5 eV": 0.93}, "shares_at_the_fermi_level_percent": {"Zr 4d": 65, "Ni 3d": 9, "Cu 3d": 4, "the rest": 21}, "states_at_the_fermi_level_per_eV_per_atom_of_its_element": {"Zr 4d": 0.51, "Ni 3d": 0.59, "Cu 3d": 0.078}}, "structure": {"cell": {"a": 3.218, "c": 22.134}, "sites": [["Zr", "2g", 0, 0, 0.1691], ["Zr", "2g", 0, 0, 0.3252], ["Zr", "2h", 0.5, 0.5, 0.0728], ["Zr", "2h", 0.5, 0.5, 0.4222], ["Ni", "1a", 0, 0, 0], ["Cu", "1b", 0, 0, 0.5], ["Cu", "2h", 0.5, 0.5, 0.2467]], "relaxed_in": "r²SCAN", "starting_structure": "a guess, made by putting other elements into another crystal's structure, and relaxing or resizing it with learned potentials"}, "ground_state": {"method": "r²SCAN", "program": "our DFT code", "energy_above_hull_meV_per_atom": 15, "magnetic_order": "none"}, "notes_on_the_results": {"notes": ["Within 1.5 eV of the Fermi level the density of states, per eV and atom and averaged over about 0.1 eV, is highest (1.79) at −0.75 eV. It stays above half of that from −1.43 to −0.53 eV. Within 1.5 eV of the Fermi level it is lowest (0.52) at −0.05 eV."]}, "run_times": {"this_property": ["Our DFT code, r²SCAN single point with density of states (12 atoms, 363 k-points, 1,200-point k-mesh for the density of states): 25 s on 16 vCPUs (AMD EPYC)."]}}